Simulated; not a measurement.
{"series": "Adsorption of HF on monoclinic HfO₂(001)", "what_changes": "how the surface is ended", "about": "These values are gathered from the members' own records, and the series may have further members that aren't given here. A pair of members is compared in the methods that have both. The methods disagree on it if two put it in opposite orders, each by more than any stated margin, and it's otherwise too close to tell if one is within that margin. Signs are counted likewise. A percentage is null where the mean size is within the margin. Agreement between methods doesn't show that they're right.", "quantities": [{"quantity": "adsorption energy, in eV", "methods_and_checks": ["Plane-wave PAW DFT, with one adsorbate in a periodic slab's cell. A learned potential proposed the poses, r²SCAN+rVV10 relaxed the best, and the other functionals took its lowest structure, which they relaxed again on metals and left as it was elsewhere, so another form may be lower in them. Each value is for the lowest structure found in which the adsorbate stays whole, counted from the clean slab and the free adsorbate, and is negative for binding. A member that reacted in every start, or in effect in its lowest structure, is missing. Reactions weren't searched for and no barrier was calculated, so a member with no remark on a lower product may be only metastable too. Members can also differ in their cell, as each one's coverage shows, and unlike surfaces in their slab's thickness and in how fully they're ended."], "members": [{"member": "aminated monoclinic HfO₂(001), with 3.8 bridging NH₂ and 3.8 bridging OH per nm²", "note": "0.9 per nm²; H partly bonded to the surface's Hf at 2.75 Å, hydrogen-bonded; counted from a metastable form of the clean slab; the search also met a lower product of a reaction, at -2.19 eV in r²SCAN+rVV10; its class is unchecked against measurements", "r²SCAN+rVV10": -0.49, "rev-vdW-DF2": -0.4, "RPBE-D3": -0.39, "HSE06-D3": -0.42, "ωB97M-V": -0.38}, {"member": "hydroxylated monoclinic HfO₂(001), with 7.6 bridging OH per nm²", "note": "0.9 per nm²; F bonded to the surface's Hf at 2.42 Å, hydrogen-bonded; the search also met a lower product of a reaction, at -1.67 eV in r²SCAN+rVV10; its class is unchecked against measurements", "r²SCAN+rVV10": -0.79, "rev-vdW-DF2": -0.68, "RPBE-D3": -0.55, "HSE06-D3": -0.64, "ωB97M-V": -0.7}], "agreement": {"margin": 0.05, "all methods": {"on_each_member's_sign": {"agree": 2, "disagree": 0}, "on_each_pair's_order": {"agree": 1, "disagree": 0}}, "rev-vdW-DF2 against r²SCAN+rVV10": {"on_each_member's_sign": {"agree": 2, "disagree": 0}, "on_each_pair's_order": {"agree": 1, "disagree": 0}, "mean_difference": 0.1, "mean_absolute_difference_as_percent_of_the_mean_size": 15.6, "mean_absolute_difference_in_changes_between_members_as_percent_of_their_mean_size": 6.7}, "RPBE-D3 against r²SCAN+rVV10": {"on_each_member's_sign": {"agree": 2, "disagree": 0}, "on_each_pair's_order": {"agree": 1, "disagree": 0}, "mean_difference": 0.17, "mean_absolute_difference_as_percent_of_the_mean_size": 26.6, "mean_absolute_difference_in_changes_between_members_as_percent_of_their_mean_size": 46.7}, "HSE06-D3 against r²SCAN+rVV10": {"on_each_member's_sign": {"agree": 2, "disagree": 0}, "on_each_pair's_order": {"agree": 1, "disagree": 0}, "mean_difference": 0.11, "mean_absolute_difference_as_percent_of_the_mean_size": 17.2, "mean_absolute_difference_in_changes_between_members_as_percent_of_their_mean_size": 26.7}, "ωB97M-V against r²SCAN+rVV10": {"on_each_member's_sign": {"agree": 2, "disagree": 0}, "on_each_pair's_order": {"agree": 1, "disagree": 0}, "mean_difference": 0.1, "mean_absolute_difference_as_percent_of_the_mean_size": 15.6, "mean_absolute_difference_in_changes_between_members_as_percent_of_their_mean_size": 6.7}}}]}